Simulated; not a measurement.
{"material": "Pnma TiSi(210) on P4/mbm KAlF₄(001)", "family": "metals on semiconductors and insulators", "design": {"substrate": "KAlF4", "film": "TiSi", "fit": 1}, "method": "One abrupt interface between two stoichiometric slabs in vacuum, at 0 K, with the film strained to the substrate. Indices are on the axes of each space group's standard setting. Each crystal was relaxed beforehand in r²SCAN+rVV10 in VASP. The learned potential PET-MAD ranked its faces and endings, and with D3 chose the arrangement, and but for magnetic metals and some other magnets set the film's thinning and inner displacements and each slab's far face, which DFT holds as they are. r²SCAN+rVV10 in our DFT code (PAW, 480 eV, dipole correction) relaxed up to 6 Å on each side of the interface, and the same atoms of each slab alone, for up to three pairs of endings. The values are those of the pair with the highest work of separation less the cost of its two cuts, which is the potential's less what the bare slabs gain in DFT. Band edges are those of the unstrained bulk crystals in HSE06, plus any spin–orbit shift from r²SCAN in VASP, lined up by the atoms' potentials in each slab's middle, and followed to the interface along any field there.", "check_against_measurements": {"summary": "The barriers were compared with published measurements on 249 pairs, whatever face was measured and with a pair's two barriers related by its measured gap, and were 0.45 eV off for electrons and 0.53 for holes (root mean square), with the largest misses on wide gaps. Their differences between two substrates under one metal beat predicting none, though for electrons only narrowly without the gaps of over 5 eV, but those between two metals on one substrate didn't: they were 0.44 eV off against 0.38, though 70% of those measured at 0.2 eV or more had the right sign. The works were compared with those of 62 pairs, mostly from liquid drops on ceramics or glass and then raised by 28% (the median by which the solid metals' calculated surface energies exceed their liquids' measured surface tensions), and were 0.76 J/m² too high on average, most of all on nitrides, SiC and diamond, and their differences were worse than predicting none (1.04 against 0.54 J/m²). The dipole is unchecked. Where two metals' barriers were calculated to differ by 0.65 eV or more, the measured difference was typically a third of that, so a ranking of metals is the calculation's, and may not hold in real contacts. The 25 electron barriers that were calculated at 0.6 eV or less, with 1.5 eV or more for holes, were 0.5 eV too low on average. About a fifth of the library was added after this comparison: most of its magnets, ordered alloys and semimetals, every crystal of over 24 atoms, and those with Pr, Nd or a noble gas. Eleven electron barriers with those metals, seven of them Cr's, were then 0.77 eV off, or 0.43 without Cr on BN, which was 2.2 eV too low. Three more were stopped unfinished.", "properties": {"electron barrier": {"bar": "missed, with an error in a change of substrate of 0.63 eV, against a bar of 0.40 and 1.31 for predicting no change", "least_change_taken_as_resolved": "0.65 eV"}, "hole barrier": {"bar": "missed, with an error in a change of substrate of 0.80 eV, against a bar of 0.40 and 1.71 for predicting no change", "least_change_taken_as_resolved": "0.8 eV"}}, "failed": {"a barrier's change between two metals on one substrate": "an error of 0.44 eV, against a bar of 0.40 and 0.38 for predicting no change", "work of separation": "an error in a change of 1.04 J/m², against a bar of 0.45 and 0.54 for predicting no change"}}, "known_limit": "Against measurements of liquid metals on crystals with a gap, this method's works of separation did worse than predicting no change. They are those of ideal, clean faces, and can be many times the measured ones, above all on diamond, SiC and nitrides.", "warnings": ["Nothing tests how far the two crystals would react in time, or whether this interface could be grown. Other faces, endings or oxygen contents can give very different values."], "caution": "Some of these results are doubtful; see the notes after them.", "substrate": {"formula": "KAlF4", "space_group": "P4/mbm", "lattice_lengths_A": [4.982, 4.982, 6.124], "face": "(001)", "cells_in_the_ending": 1, "outer_planes_before_relaxing": "K, F₂ at 1.3 Å (the cut goes through a plane of K₂, and leaves it partly filled, with K)", "on_the_relaxed_bare_face": "each element's outermost atom lies at a depth of 0.0 Å for K, 0.6 Å for F and 2.4 Å for Al", "hse06_gap_eV": 9.7, "r2scan_rvv10_gap_without_spin_orbit_coupling_eV": 8.24, "spin_orbit_coupling_included": false, "bare_ionisation_energy_eV": 7.91, "bare_electron_affinity_eV": -1.79}, "film": {"formula": "TiSi", "space_group": "Pnma", "lattice_lengths_A": [6.5, 3.627, 4.988], "face": "(210)", "cells_in_the_ending": 1, "outer_planes_before_relaxing": "Ti₂Si₂, Ti₂Si₂ at 0.7 Å, Ti₂Si₂ at 2.5 Å", "on_the_relaxed_bare_face": "each element's outermost atom lies at a depth of 0.0 Å for Si and 0.4 Å for Ti", "note": "The lattice lengths are the unstrained crystal's, and the bare levels the strained film's.", "bare_work_function_eV": 4.47}, "fit": "1 cell of TiSi(210) on 2 of KAlF₄(001), with [001] along [100], in 49.6 Å² and 112 atoms; the film is strained by +2.3% and −0.1% in the plane and −0.1% along its normal", "values": {"electron_barrier_eV": 5.44, "hole_barrier_eV": 4.26, "work_of_separation_J_per_m2": 0.21, "shortest_distance_across_A": 3.43, "interface_dipole_eV": 0.81}, "standard_errors": {}, "definitions": {"electron_barrier_eV": "The substrate's conduction edge less the Fermi level.", "hole_barrier_eV": "The Fermi level less the substrate's valence edge.", "work_of_separation_J_per_m2": "The energy to part the interface into two relaxed slabs, with the film still strained.", "shortest_distance_across_A": "The shortest distance between an atom of the substrate and one of the film.", "interface_dipole_eV": "How far joining raises the film's levels against the substrate's, from where a common vacuum level puts them."}, "search": ["the learned potential PET-MAD, with D3's dispersion, relaxed 32 placings, and has a work of separation of 0.28 J/m² for this one", "KAlF₄ ends, before relaxing and in one cell of its face, in K, F₂ at 1.3 Å (the cut goes through a plane of K₂, and leaves it partly filled, with K)", "TiSi ends, before relaxing and in one cell of its face, in Ti₂Si₂, Ti₂Si₂ at 0.7 Å, Ti₂Si₂ at 2.5 Å"], "other_endings": [], "bonding": "shortest distance across 3.43 Å (Si–K, the film's atom first); contacts within 1.17 times their covalent radii and 0.7 Å of both atoms' shortest: Si–K 8.1 per nm² at 3.43–3.67 Å, Ti–K 8.1 per nm² at 3.72–4.12 Å", "structure": {"cell_A": [[4.982, 0.0, 0.0], [0.0, 9.963, 0.0], [0.0, 0.0, 44.8]], "symbols": "K F F Al Al F F F F F F K K F F Al Al F F F F F F K K F F Al Al F F F F F F K K F F Al Al F F F F F F K K F F Al Al F F F F F F K K F F Al Al F F F F F F K Si Si Ti Ti Ti Ti Si Si Si Si Ti Ti Ti Ti Si Si Si Si Ti Ti Ti Ti Si Si Si Si Ti Ti Ti Ti Si Si Si Si Ti Ti Ti Ti Si Si", "substrate_atoms": 72, "positions_from_the_learned_potential_A": [[4.97, 2.48, 7.23], [4.96, 9.96, 7.89], [2.48, 2.5, 7.89], [4.97, 9.96, 9.66], [2.48, 2.49, 9.66], [4.02, 1.54, 9.66], [0.94, 3.44, 9.66], [3.44, 4.02, 9.68], [1.52, 0.96, 9.66], [4.98, 0.01, 11.43], [2.48, 2.48, 11.43], [0.0, 2.49, 12.74], [2.49, 0.0, 12.74], [0.0, 0.0, 14.03], [2.49, 2.49, 14.03], [0.0, 0.0, 15.8], [2.49, 2.49, 15.8], [4.04, 1.55, 15.8], [0.94, 3.44, 15.8], [3.44, 4.04, 15.8], [1.55, 0.94, 15.8], [0.0, 0.0, 17.57], [2.49, 2.49, 17.57], [0.0, 2.49, 18.87], [2.49, 0.0, 18.87], [0.11, 9.82, 20.17], [2.4, 2.62, 20.16], [0.06, 0.03, 21.93], [2.54, 2.5, 21.93], [4.08, 1.55, 21.69], [1.03, 3.49, 22.14], [3.49, 4.05, 21.94], [1.6, 0.97, 21.87], [4.98, 0.22, 23.7], [2.68, 2.38, 23.68], [2.5, 9.86, 24.3], [4.97, 7.47, 7.23], [4.96, 4.97, 7.89], [2.48, 7.48, 7.89], [4.97, 4.98, 9.66], [2.48, 7.47, 9.66], [4.02, 6.52, 9.66], [0.94, 8.42, 9.66], [3.44, 9.0, 9.68], [1.52, 5.95, 9.66], [4.98, 4.99, 11.43], [2.48, 7.47, 11.43], [0.0, 7.47, 12.74], [2.49, 4.98, 12.74], [0.0, 4.98, 14.03], [2.49, 7.47, 14.03], [0.0, 4.98, 15.8], [2.49, 7.47, 15.8], [4.04, 6.53, 15.8], [0.94, 8.42, 15.8], [3.44, 9.02, 15.8], [1.55, 5.93, 15.8], [0.0, 4.98, 17.57], [2.49, 7.47, 17.57], [0.0, 7.47, 18.87], [2.49, 4.98, 18.87], [0.11, 4.84, 20.17], [2.4, 7.61, 20.17], [0.04, 5.01, 21.93], [2.54, 7.49, 21.93], [4.07, 6.53, 21.67], [1.03, 8.47, 22.14], [3.5, 9.03, 21.96], [1.59, 5.95, 21.88], [4.93, 5.19, 23.69], [2.69, 7.36, 23.68], [2.43, 4.87, 24.29], [2.94, 1.12, 37.57], [1.93, 6.11, 37.56], [1.81, 8.66, 37.15], [3.06, 3.67, 37.15], [0.54, 1.68, 36.73], [4.33, 6.66, 36.73], [4.35, 9.29, 36.86], [0.52, 4.31, 36.86], [3.02, 8.35, 35.0], [1.85, 3.37, 35.0], [1.84, 5.98, 34.92], [3.03, 1.0, 34.92], [0.57, 8.96, 34.41], [4.3, 3.98, 34.41], [4.42, 6.58, 34.23], [0.44, 1.6, 34.23], [2.96, 5.64, 32.61], [1.91, 0.66, 32.61], [1.83, 3.27, 32.47], [3.04, 8.25, 32.47], [0.54, 6.24, 31.98], [4.32, 1.26, 31.98], [4.4, 3.88, 31.85], [0.46, 8.87, 31.85], [2.95, 2.93, 30.22], [1.92, 7.92, 30.22], [1.81, 0.56, 30.05], [3.06, 5.54, 30.05], [0.54, 3.53, 29.56], [4.33, 8.51, 29.56], [4.35, 1.17, 29.44], [0.52, 6.15, 29.44], [2.99, 0.21, 27.62], [1.87, 5.2, 27.62], [1.85, 7.83, 27.73], [3.02, 2.84, 27.72], [0.55, 0.85, 27.28], [4.31, 5.84, 27.28], [4.43, 8.39, 26.9], [0.44, 3.41, 26.9]], "relaxed_positions_A": [[4.97, 2.48, 7.23], [4.96, 9.96, 7.89], [2.48, 2.5, 7.89], [4.97, 9.96, 9.66], [2.48, 2.49, 9.66], [4.02, 1.54, 9.66], [0.94, 3.44, 9.66], [3.44, 4.02, 9.68], [1.52, 0.96, 9.66], [4.98, 0.01, 11.43], [2.48, 2.48, 11.43], [0.0, 2.49, 12.74], [2.49, 0.0, 12.74], [0.0, 0.0, 14.03], [2.49, 2.49, 14.03], [0.0, 0.0, 15.8], [2.49, 2.49, 15.8], [4.04, 1.55, 15.8], [0.94, 3.44, 15.8], [3.44, 4.04, 15.8], [1.55, 0.94, 15.8], [0.0, 0.0, 17.57], [2.49, 2.49, 17.57], [0.0, 2.49, 18.87], [2.49, 0.0, 18.87], [0.11, 9.83, 20.17], [2.39, 2.61, 20.17], [0.05, 0.03, 21.93], [2.54, 2.51, 21.92], [4.07, 1.56, 21.68], [1.02, 3.5, 22.14], [3.48, 4.06, 21.92], [1.59, 0.97, 21.88], [4.97, 0.22, 23.69], [2.69, 2.4, 23.67], [2.49, 9.88, 24.26], [4.97, 7.47, 7.23], [4.96, 4.97, 7.89], [2.48, 7.48, 7.89], [4.97, 4.98, 9.66], [2.48, 7.47, 9.66], [4.02, 6.52, 9.66], [0.94, 8.42, 9.66], [3.44, 9.0, 9.68], [1.52, 5.95, 9.66], [4.98, 4.99, 11.43], [2.48, 7.47, 11.43], [0.0, 7.47, 12.74], [2.49, 4.98, 12.74], [0.0, 4.98, 14.03], [2.49, 7.47, 14.03], [0.0, 4.98, 15.8], [2.49, 7.47, 15.8], [4.04, 6.53, 15.8], [0.94, 8.42, 15.8], [3.44, 9.02, 15.8], [1.55, 5.93, 15.8], [0.0, 4.98, 17.57], [2.49, 7.47, 17.57], [0.0, 7.47, 18.87], [2.49, 4.98, 18.87], [0.11, 4.85, 20.17], [2.39, 7.6, 20.17], [0.03, 5.01, 21.92], [2.54, 7.49, 21.93], [4.06, 6.54, 21.67], [1.03, 8.48, 22.14], [3.5, 9.04, 21.95], [1.58, 5.96, 21.9], [4.91, 5.19, 23.68], [2.69, 7.37, 23.68], [2.41, 4.89, 24.25], [2.94, 1.16, 37.61], [1.93, 6.15, 37.61], [1.81, 8.7, 37.2], [3.06, 3.71, 37.19], [0.54, 1.72, 36.77], [4.33, 6.7, 36.77], [4.35, 9.33, 36.91], [0.52, 4.35, 36.91], [3.02, 8.39, 35.05], [1.85, 3.41, 35.05], [1.84, 6.02, 34.96], [3.03, 1.04, 34.96], [0.57, 9.0, 34.45], [4.3, 4.02, 34.45], [4.43, 6.62, 34.28], [0.45, 1.64, 34.28], [2.96, 5.68, 32.66], [1.91, 0.7, 32.66], [1.83, 3.31, 32.52], [3.04, 8.29, 32.52], [0.55, 6.28, 32.02], [4.32, 1.3, 32.02], [4.4, 3.92, 31.88], [0.47, 8.9, 31.88], [2.95, 2.94, 30.27], [1.92, 7.92, 30.27], [1.8, 0.57, 30.08], [3.07, 5.55, 30.07], [0.55, 3.53, 29.59], [4.33, 8.51, 29.6], [4.34, 1.17, 29.47], [0.53, 6.15, 29.47], [3.01, 0.19, 27.64], [1.86, 5.17, 27.64], [1.86, 7.8, 27.76], [3.02, 2.82, 27.76], [0.57, 0.83, 27.32], [4.3, 5.81, 27.32], [4.45, 8.37, 26.95], [0.43, 3.38, 26.95]], "largest_force_eV_per_A": 0.018}, "notes_on_the_results": {"warnings": ["KAlF₄'s bare levels, and so the dipole, are those of its partly filled plane, and may be far from a real surface's. So may the line-up, where the crystals hardly bond."]}, "run_times": ["structure search with the learned potential PET-MAD and D3 (112 atoms): 437 s on 16 vCPUs (AMD EPYC).", "r²SCAN+rVV10 potentials and edges of a bulk crystal in our DFT code (12 atoms): 11 s on 16 vCPUs (AMD EPYC).", "HSE06 band edges of a bulk crystal in our DFT code (12 atoms): 6 s on 16 vCPUs (AMD EPYC).", "r²SCAN+rVV10 relaxation of a slab in our DFT code, 3 runs (40 to 112 atoms): 42 to 260 s each on 16 vCPUs (Intel Xeon).", "r²SCAN+rVV10 single point of a slab in our DFT code, 3 runs (40 to 112 atoms): 57 to 248 s each on 16 vCPUs (Intel Xeon)."]}